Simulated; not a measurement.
{"material": "perovskite SrTiO₃ with 1 Pb for Sr in 8 formula units, stress-free", "wanted": "its energy against competing phases", "series": ["perovskite SrTiO₃ with 1 M for Sr in 8 formula units, stress-free: M changes", "perovskite SrTiO₃ with n times 1 Pb for Sr, with its cations in a quasi-random order, stress-free: the share changes", "perovskite ATiO₃ with 1 Pb for A in 8 formula units, stress-free: A changes"], "method": "Plane-wave PAW DFT in VASP 6.6.1 (a patched build, r10), at 0 K and without spin, in a neutral periodic cell, Sr₇PbTi₈O₂₄. It has a cutoff of 600 eV, mostly the GW potentials, a correction for Pulay stress, and 8 k-points, moved a quarter of a step off Γ. The learned potential PET-MAD searched for distortions from 34 shaken starts, and PBEsol relaxed its lowest 2 minima and went on from the lowest. Each functional relaxed the atoms and the lattice itself, and went on downhill wherever a vibration at Γ was unstable, alone or with a strain, whose stiffness was taken from the learned potential. So only distortions with this cell's period were tried. Each other phase has its own search and relaxations, in a cell and on a k-mesh of its own. HSE06's energies are for the r²SCAN+rVV10 structures, as PBEsol's on a fine k-mesh plus the hybrid's change from it on a coarse one.", "definitions": "A formula unit is that of the undoped host, SrTiO₃, with its share of any added or missing atoms. Energies have no zero-point or thermal part, and no surfaces. A cell's framework is the bonds of the cations on Ti's sites, up to 1.3 times each one's mean length. The cell counts as its phase while it keeps most of the ideal framework's bonds, gains few others, and keeps roughly its shape, so it may be tilted, distorted, or rebuilt around a dopant. Coordinations are Hoppe's effective ones. Other compounds of these elements, which weren't tried, may lie lower.", "known_errors": ["These energies have no check against measurements for such oxides.", "In four cases, finer k-meshes moved these energies by up to 1.5 meV per formula unit (6% of that difference), and HSE06's by up to 4 meV (1% of that one).", "A doped cell is one arrangement, and not an average over them. So the arrangement, and the cell's shape, can decide the sign of a change, and of a trend with the share.", "The learned potential slightly favours polar forms. Of the first 135 cells that were searched again from another seed, two ended lower, by 1 and 4 meV per formula unit. "], "a_formula_unit_could_split_into": {"perovskite SrTiO₃": 0.875, "perovskite PbTiO₃": 0.125}, "its energy over the compounds into which it could split, in meV per formula unit": {"r²SCAN+rVV10": 9.4, "PBEsol": 7.2, "LDA": 7.1, "HSE06": 17.8, "methods_agree_on_the_sign": "yes"}, "each_phase_in_r²SCAN+rVV10": {"perovskite": {"space_group": "R3", "a_b_c_A": [3.904, 3.904, 3.904], "volume_per_formula_unit_A3": 59.49, "mean_bond_A_and_coordination": {"Sr": [2.742, 11.6], "Pb": [2.755, 11.3], "Ti": [1.947, 5.8]}, "framework's_bonds": {"ideal": 48, "lost": 0, "new": 0}, "largest_shift_from_an_ideal_site_A": 0.15, "HSE06_gap_eV": 3.59}, "perovskite SrTiO₃": {"space_group": "Cc", "a_b_c_A": [3.899, 3.899, 3.894], "volume_per_formula_unit_A3": 59.2, "mean_bond_A_and_coordination": {"Sr": [2.743, 11.7], "Ti": [1.949, 5.9]}, "framework's_bonds": {"ideal": 24, "lost": 0, "new": 0}, "largest_shift_from_an_ideal_site_A": 0.13, "HSE06_gap_eV": 3.49}, "perovskite PbTiO₃": {"space_group": "P4mm", "a_b_c_A": [3.875, 3.875, 4.217], "volume_per_formula_unit_A3": 63.33, "mean_bond_A_and_coordination": {"Pb": [2.623, 7.9], "Ti": [1.91, 4.7]}, "framework's_bonds": {"ideal": 24, "lost": 0, "new": 0}, "largest_shift_from_an_ideal_site_A": 0.51, "HSE06_gap_eV": 2.97}}, "run_times": ["a search with the learned potential PET-MAD, 3 runs (20 to 40 atoms): 76 to 408 s each on 16 vCPUs (AMD EPYC, Intel Xeon).", "PBEsol relaxation in VASP, 3 runs (40 atoms): 337 to 1,126 s each on 32 vCPUs (AMD EPYC, Intel Xeon).", "PBEsol forces on displaced atoms in VASP, 5 runs (40 atoms): 1,250 to 1,934 s each on 32 vCPUs (AMD EPYC, Intel Xeon).", "r²SCAN+rVV10 relaxation in VASP (40 atoms): 1,280 s on 32 vCPUs (Intel Xeon).", "PBEsol permittivity and Born charges by perturbation theory in VASP, 2 runs (40 atoms): 1,916 to 2,381 s each on 32 vCPUs (AMD EPYC, Intel Xeon).", "r²SCAN+rVV10 forces on displaced atoms in VASP, 3 runs (40 atoms): 945 to 1,411 s each on 32 vCPUs (AMD EPYC, Intel Xeon).", "r²SCAN+rVV10 relaxation under constant forces in VASP, 7 runs (40 atoms): 773 to 1,747 s each on 32 vCPUs (AMD EPYC, Intel Xeon).", "r²SCAN+rVV10 levels on a fine mesh in VASP (40 atoms): 1,020 s on 32 vCPUs (AMD EPYC).", "PBEsol relaxation under constant forces in VASP, 3 runs (40 atoms): 651 to 1,230 s each on 32 vCPUs (AMD EPYC).", "PBEsol levels on a fine mesh in VASP, 2 runs (40 atoms): 525 to 763 s each on 32 vCPUs (AMD EPYC).", "LDA relaxation in VASP (40 atoms): 430 s on 32 vCPUs (AMD EPYC).", "LDA forces on displaced atoms in VASP (40 atoms): 1,142 s on 32 vCPUs (Intel Xeon).", "LDA permittivity and Born charges by perturbation theory in VASP (40 atoms): 1,118 s on 32 vCPUs (AMD EPYC).", "LDA relaxation under constant forces in VASP, 2 runs (40 atoms): 393 to 1,168 s each on 32 vCPUs (AMD EPYC, Intel Xeon).", "LDA levels on a fine mesh in VASP (40 atoms): 570 s on 32 vCPUs (AMD EPYC).", "HSE06 single point in VASP, 3 runs (20 to 40 atoms): 371 to 1,070 s each on 32 vCPUs (AMD EPYC, Intel Xeon).", "dielectric-dependent hybrid single point in VASP (40 atoms): 1,145 s on 32 vCPUs (Intel Xeon).", "PBEsol relaxation in VASP, 4 runs (20 atoms): 95 to 377 s each on 16 vCPUs (AMD EPYC).", "PBEsol forces on displaced atoms in VASP, 3 runs (20 atoms): 895 to 1,289 s each on 16 vCPUs (AMD EPYC).", "r²SCAN+rVV10 relaxation in VASP, 3 runs (20 atoms): 293 to 1,237 s each on 16 vCPUs (AMD EPYC).", "PBEsol permittivity and Born charges by perturbation theory in VASP, 2 runs (20 atoms): 1,308 to 1,710 s each on 16 vCPUs (AMD EPYC).", "r²SCAN+rVV10 forces on displaced atoms in VASP, 5 runs (20 atoms): 593 to 840 s each on 16 vCPUs (AMD EPYC, Intel Xeon).", "LDA relaxation in VASP, 2 runs (20 atoms): 854 to 856 s each on 16 vCPUs (AMD EPYC).", "LDA forces on displaced atoms in VASP, 3 runs (20 atoms): 135 to 1,448 s each on 16 vCPUs (AMD EPYC).", "PBEsol levels on a fine mesh in VASP, 2 runs (20 atoms): 129 to 176 s each on 16 vCPUs (AMD EPYC, Intel Xeon)."]}